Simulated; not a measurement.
{"property": "segregation of a dopant, solute or vacancy to a planar fault", "host": "GaN", "host_structure": "wurtzite", "fault": "I2 stacking fault on (0 0 0 1)", "guest": "Ge on a site of Ga, at a charge of +1", "series": ["Guests on sites of Ga at the I2 stacking fault on (0 0 0 1) in wurtzite GaN"], "definition": "A segregation energy is that of the cell with the guest at a site, less that with it at the reference, 12.6 Å from the fault's middle. A negative one means that the fault binds the guest. The cell has a uniform background of opposite charge, and no free carriers. The record is for this charge alone, which needn't be the stable one. The fault is polar: in r²SCAN an electron's potential energy steps by −0.191 eV across it, as the height rises towards the cation face. So a positive guest lies 0.191 eV higher anywhere above the fault, until free carriers screen the step. Its energies are shifted to count from the crystal on the other side, with the repeated cell's own field taken out. Every method takes r²SCAN's step, so they agree more than they otherwise would.", "method": "r²SCAN, with plane waves and PAW, in a fixed periodic cell of 240 sites, in which the faults lie 26 Å apart and the guest 11.0 Å from its images. The learned potential PET-MAD, which knows no charge, relaxed 24 starts, with the guest or its neighbours pushed off each site. r²SCAN relaxed every atom, from each ideal site, shaken and without symmetry. The plane waves faded out smoothly about a cutoff of 510 eV, with Gaussian smearing of 0.01 eV, and energies are taken to zero width. The k-mesh was 2×2×1, shifted off Γ. The DFT code's search for lower electronic states ran on each final structure, and included magnetic ones. HSE06 and PBEsol repeated the main sites as single points on r²SCAN's structures, at 480 and 480 eV. The structures were scaled by 1.000 for PBEsol, which brings the pure host to that functional's own volume. There is no spin–orbit coupling, and no vibration or temperature. Neighbours are listed out to 2.37 Å, or to 1.22 times the nearest one's distance if that is more.", "known_errors": "No segregation energy has been checked against a measurement. Wider or longer cells moved ten guests' energies by 0.003 eV (3%) on average, and at most by 0.019. A search with about three times the starts, and harder shakes, changed one of 32 cases drawn at random by over 0.01 eV: an interstitial H, by 0.08. None of those guests had a lone pair.", "segregation_energy_on_the_site_nearest_the_fault's_middle_eV": {"r2SCAN": 0.097, "HSE06": 0.098, "PBEsol": 0.098}, "agreement": "The methods agree on the sign. They span 0.001, or 1% of their mean size.", "lowest_site_near_the_fault": {"height_ang": -4.87, "segregation_energy_eV": {"r2SCAN": 0.001, "HSE06": -0.005, "PBEsol": 0.006}}, "sites": [{"height_ang": 0.32, "segregation_energy_eV": {"r2SCAN": 0.097, "HSE06": 0.098, "PBEsol": 0.098}, "r2SCAN": {"without_the_guest": {"stacking": "cubic", "neighbours_ang": "3 N at 1.947, 1 N at 1.954", "bader_charge_e": 1.66}, "neighbours_ang": "4 N at 1.883", "move_off_the_site_ang": 0.0, "bader_charge_e": 2.05, "gap_on_a_mesh_that_misses_the_band_edges_eV": 2.74}}, {"height_ang": -2.28, "segregation_energy_eV": {"r2SCAN": 0.013, "HSE06": 0.007, "PBEsol": 0.016}, "r2SCAN": {"without_the_guest": {"stacking": "cubic", "neighbours_ang": "3 N at 1.946, 1 N at 1.954", "bader_charge_e": 1.66}, "neighbours_ang": "3 N at 1.881, 1 N at 1.886", "move_off_the_site_ang": 0.0, "bader_charge_e": 2.06, "gap_on_a_mesh_that_misses_the_band_edges_eV": 2.8}}, {"height_ang": 2.92, "segregation_energy_eV": {"r2SCAN": 0.182}, "r2SCAN": {"without_the_guest": {"stacking": "hexagonal", "neighbours_ang": "3 N at 1.947, 1 N at 1.952", "bader_charge_e": 1.66}, "neighbours_ang": "4 N at 1.883", "move_off_the_site_ang": 0.0, "bader_charge_e": 2.06, "gap_on_a_mesh_that_misses_the_band_edges_eV": 2.72}}, {"height_ang": -4.87, "segregation_energy_eV": {"r2SCAN": 0.001, "HSE06": -0.005, "PBEsol": 0.006}, "r2SCAN": {"without_the_guest": {"stacking": "hexagonal", "neighbours_ang": "3 N at 1.947, 1 N at 1.952", "bader_charge_e": 1.67}, "neighbours_ang": "3 N at 1.881, 1 N at 1.886", "move_off_the_site_ang": 0.0, "bader_charge_e": 2.07, "gap_on_a_mesh_that_misses_the_band_edges_eV": 2.86}}, {"height_ang": 10.69, "segregation_energy_eV": {"r2SCAN": 0.191}, "r2SCAN": {"without_the_guest": {"stacking": "hexagonal", "neighbours_ang": "3 N at 1.946, 1 N at 1.952", "bader_charge_e": 1.67}, "neighbours_ang": "4 N at 1.882", "move_off_the_site_ang": 0.0, "bader_charge_e": 2.07, "gap_on_a_mesh_that_misses_the_band_edges_eV": 2.8}}, {"height_ang": -12.64, "role": "the reference", "stands_at_eV": 0.0, "r2SCAN": {"without_the_guest": {"stacking": "hexagonal", "neighbours_ang": "3 N at 1.946, 1 N at 1.952", "bader_charge_e": 1.67}, "neighbours_ang": "4 N at 1.882", "move_off_the_site_ang": 0.0, "bader_charge_e": 2.07, "gap_on_a_mesh_that_misses_the_band_edges_eV": 2.85}}], "clean_fault_r2SCAN": {"energy_mJ_per_m2": 52.3, "expansion_along_the_normal_ang": 0.009, "volume_for_each_site_ang3": 11.38}, "perfect_crystal_r2SCAN": {"space_group": "P6_3mc (186)", "unstrained_cell_to_which_the_indices_refer": {"a_ang": 3.184, "b_ang": 3.184, "c_ang": 5.184, "alpha": 90.0, "beta": 90.0, "gamma": 120.0}, "bulk_modulus_at_fixed_shape_and_sites_GPa": 197, "unstrained_gap_eV": 2.37}, "structures_r2SCAN": {"about": "The atoms are those nearest the guest, in Å from it, with z along the fault's normal.", "cell_ang": [[9.551, -5.514, 0.0], [0.0, 11.029, 0.0], [-1.592, -0.919, 25.93]], "at_a_height_of_0.32_ang": ["Ge 0.000 0.000 0.000", "N -1.539 -0.888 -0.622", "N 0.000 1.777 -0.622", "N 1.539 -0.888 -0.622", "N 0.000 0.000 1.886", "Ga 1.611 2.760 0.009", "Ga 3.196 0.015 0.009", "Ga -1.585 -2.776 0.009", "Ga 1.585 -2.776 0.009", "Ga -3.196 0.015 0.009", "Ga -1.611 2.760 0.009", "Ga 1.610 0.929 2.601", "Ga 0.000 -1.859 2.601", "Ga -1.610 0.929 2.601", "Ga 1.586 -0.916 -2.624", "Ga -1.586 -0.916 -2.624", "Ga 0.000 1.831 -2.624"], "at_the_reference": ["Ge 0.000 0.000 0.000", "N -1.538 -0.888 -0.621", "N 1.538 -0.888 -0.621", "N 0.000 1.776 -0.621", "N 0.000 0.000 1.885", "Ga -1.610 -0.929 2.598", "Ga 1.610 -0.929 2.598", "Ga 0.000 1.859 2.598", "Ga 1.612 2.760 0.010", "Ga 3.196 0.016 0.010", "Ga -1.584 -2.776 0.010", "Ga 1.584 -2.776 0.010", "Ga -3.196 0.016 0.010", "Ga -1.612 2.760 0.010", "Ga -1.588 -0.917 -2.619", "Ga 1.588 -0.917 -2.619", "Ga 0.000 1.834 -2.619", "N 0.000 0.000 -3.236"]}, "run_times": ["r²SCAN relaxation of the perfect crystal, in the DFT code (4 atoms): 12 s on 8 vCPUs (AMD EPYC).", "r²SCAN relaxation of a fault, with single points of it and of the perfect crystal, in the DFT code, 2 runs (20 to 40 atoms): 42 to 134 s each on 16 vCPUs (AMD EPYC).", "a search of a guest's sites and forms on the learned potential PET-MAD (240 atoms): 141 s on 16 vCPUs (AMD EPYC).", "r²SCAN runs of the wide cell without a guest, in the DFT code, 2 runs (240 atoms): 54 to 125 s each on 16 vCPUs (AMD EPYC, Intel Xeon).", "r²SCAN relaxation and single point of a guest at one site, in the DFT code, 6 runs (240 atoms): 575 to 1,246 s each on 16 vCPUs (AMD EPYC, Intel Xeon).", "HSE06 single points on r²SCAN's structures, in the DFT code (240 atoms): 5,897 s on 32 vCPUs (AMD EPYC 9755).", "PBEsol search for the perfect crystal's volume, in the DFT code (4 atoms): 4 s on 8 vCPUs (AMD EPYC).", "PBEsol single points on r²SCAN's structures, in the DFT code, 4 runs (240 atoms): 214 to 641 s each on 16 vCPUs (AMD EPYC 9755, Intel Xeon 6975P-C, Intel Xeon Platinum 8259CL)."]}